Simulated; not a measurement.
{"formula": "Ca4P6N12S", "space_group": "I-43m", "property": "orbital make-up of the electronic states", "method": {"name": "r²SCAN, with Löwdin's projections of the states", "program": "our DFT code", "known_error": "In our tests on 61 crystals, our DFT code and VASP agreed within 0.05 eV on a centre and 1 point on a share nine times in ten, but another choice of orbitals often changes a share by 10 to 60% of itself, and typically moves a centre by 0.1 eV, or by 0.3 for an early metal's d and 0.7 for a metal's p."}, "notes": ["Our DFT code projects the states on free atoms' orbitals, made orthogonal by Löwdin's method, and our own script averages over energy, so counts and shares are approximate.", "A shell's centre is the mean energy of the middle 80% of its filled states, over all its element's atoms, and its marks are the means around their 10% and 90% points. Its count includes its share of the bonds, so a formally empty shell has one too.", "Energies are from the valence-band top, and states are counted down to −12 eV. A shell may have gaps between its marks, so its centre is a mean and needn't be a level. Weight in a distant band can pull a mark far out, and the centre too.", "The shares of the highest filled and the lowest empty state are means over any states that are degenerate with them. Those within 0.3 eV can differ, since a flatter band nearby can outweigh that state.", "The empty d shell of Ca is projected on for the shares, and not for the counts.", "The d shell of Ca is wide enough to take in part of the neighbours' states, so its weight in the filled states can be too high.", "The remaining notes are on the crystal's structure and ground state.", "The gap in r²SCAN is typically 20 to 30% too narrow, by our tests."], "caution": "Some of these results are doubtful; see the notes after them.", "structure": {"cell": {"a": 8.662}, "sites": [["Ca", "8c", 0.1802, 0.1802, 0.1802], ["P", "12d", 0.25, 0.5, 0], ["N", "24g", 0.1503, 0.1503, 0.4497], ["S", "2a", 0, 0, 0]], "relaxed_in": "r²SCAN", "starting_structure": "a guess, made by putting other elements into another crystal's structure, and relaxing or resizing it with learned potentials"}, "values": {"filled_shells": {"P 3p": {"electrons_per_atom": 1.4, "centre_eV": -7.01, "lower_mark_eV": -10.1, "upper_mark_eV": -2.8}, "N 2p": {"electrons_per_atom": 4.5, "centre_eV": -3.24, "lower_mark_eV": -8.4, "upper_mark_eV": -0.6}, "S 3p": {"electrons_per_atom": 5.4, "centre_eV": -0.81, "lower_mark_eV": -1.0, "upper_mark_eV": -0.7}}, "shares_within_0.3_eV_of_the_valence_band_top_percent": {"N 2p": 89, "S 3p": 3, "Ca 3d": 3, "P 3p": 1, "the rest": 5}, "shares_within_0.3_eV_of_the_conduction_band_bottom_percent": {"Ca 3d": 5, "N 2p": 4, "S 3p": 1, "the rest": 90}, "shares_of_the_highest_filled_state_percent": {"N 2p": 93, "Ca 3d": 2, "P 3p": 1, "the rest": 4}, "shares_of_the_lowest_empty_state_percent": {"N 2p": 3, "Ca 3d": 1, "the rest": 96}}, "ground_state": {"method": "r²SCAN", "program": "our DFT code", "energy_above_hull_meV_per_atom": 1, "magnetic_order": "none"}, "notes_on_the_results": {"notes": ["What a shell has below the lowest energy that is counted, as in the 2s bands of N, O and F, is left out, so its count can be short. That limit may run through a band here, so the marks and centres of P 3p may depend on it.", "The rest of the states lies in shells that aren't named, such as most elements' outer s, or in no orbital, as between the atoms. At the conduction-band bottom it is so large that the named shells are a poor description. Most metals' empty p shells aren't projected on, so their neighbours' counts and shares take in part of that weight."]}, "run_times": {"this_property": ["Our DFT code, r²SCAN single point with density of states, 2 runs (23 atoms, 4×4×4 k-mesh, 9×9×9 k-mesh for the density of states): 20 to 21 s each on 16 vCPUs (AMD EPYC).", "Of these, the runs added for the analysis of the shells (methods run: r²SCAN) used 5.3 vCPU-minutes.", "Of these, the runs added for the analysis of the band edges (methods run: r²SCAN) used 5.6 vCPU-minutes.", "A calculation may also rest on runs that weren't added for it."]}}